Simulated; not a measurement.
{"series": "Reactions of WOF4 in the gas: exchange at W–F", "what_changes": "the other molecule", "about": "These values are gathered from the members' own records, and the series may have further members that aren't given here. A pair of members is compared in the methods that have both. The methods disagree on it if two put it in opposite orders, each by more than any stated margin, and it's otherwise too close to tell if one is within that margin. Signs are counted likewise. A percentage is null where the mean size is within the margin. Agreement between methods doesn't show that they're right.", "quantities": [{"quantity": "the reaction's enthalpy at 298 K, in kJ/mol", "methods_and_checks": ["Single points in def2-TZVPD in PySCF, on ωB97X-D3(BJ) structures (or in a few cases ωB97X-V's) that the learned potential OrbMol-v2 proposed, with harmonic thermal terms. Each is one reaction of free molecules in the gas, which was listed by rule, and the pair may react faster in another way. Against measurements on small molecules, ωB97M-V missed three of our five marks. Its reaction enthalpies are off by 7 kJ/mol on average (8%) in 27 cases with no transition metal, which passed, and by 20 (24%) in 14 with one, which missed. Its 16 rates of abstraction are off threefold on average, which passed. Its 12 other rates are off twentyfold, and their changes between like cases by 106%, which missed. The worst are its only two of transition metals: Ti(NMe2)4 with NH3 is ten million times too slow, for no known reason, and Fe(CO)4 with H2, which changes spin, 20,000 times too fast. Its 20 activation energies are off by 7 kJ/mol (42%), which missed. In that order CCSD(T), which lacks that Ti case, is off by 6%, 16%, elevenfold, eightfold and 21%. Four more cases have no calculated rate. Nearly all the rates are of silanes and germanes, and none is of Mo, W, Ru, Rh or Ir, nor of an exchange between centres, a silylation, an addition to an oxo or a transfer of O."], "members": [{"member": "WOF4 + (CH3)2NNH2 → WO(CH3N(CH3)NH)F3 + HF", "note": "Its own record has doubts.", "ωB97M-V": 2.2, "PW6B95-D3(BJ)": -7.3, "PBE0-D3(BJ)": -4.9, "r²SCAN-D4": 5.5}, {"member": "WOF4 + (CH3)3CNH2 → WO((CH3)3CNH)F3 + HF", "ωB97M-V": 26.4, "PW6B95-D3(BJ)": 17.8, "PBE0-D3(BJ)": 18.5, "r²SCAN-D4": 31.3}, {"member": "WOF4 + Al(C2H5)3 → WO(C2H5)F3 + Al(C2H5)2F", "note": "Its own record has doubts.", "ωB97M-V": -77.5, "PW6B95-D3(BJ)": -79.4, "PBE0-D3(BJ)": -75.3, "r²SCAN-D4": -70.4}, {"member": "WOF4 + Al(CH3)2Cl → WOClF3 + Al(CH3)2F", "note": "Its own record has doubts.", "ωB97M-V": 4.5, "PW6B95-D3(BJ)": -1.1, "PBE0-D3(BJ)": 2.3, "r²SCAN-D4": 3.6}, {"member": "WOF4 + Al(CH3)3 → WO(CH3)F3 + Al(CH3)2F", "note": "Its own record has doubts.", "ωB97M-V": -66.0, "PW6B95-D3(BJ)": -66.7, "PBE0-D3(BJ)": -63.0, "r²SCAN-D4": -57.2}, {"member": "WOF4 + Al(N(CH3)2)3 → WO(N(CH3)2)F3 + Al(N(CH3)2)2F", "note": "Its own record has doubts.", "ωB97M-V": -74.4, "PW6B95-D3(BJ)": -82.6, "PBE0-D3(BJ)": -81.2, "r²SCAN-D4": -76.2}, {"member": "WOF4 + AlCl3 → WOClF3 + AlCl2F", "ωB97M-V": 3.8, "PW6B95-D3(BJ)": -1.2, "PBE0-D3(BJ)": 1.6, "r²SCAN-D4": 2.2}, {"member": "WOF4 + AlH(CH3)2 → WH(O)F3 + Al(CH3)2F", "ωB97M-V": -65.0, "PW6B95-D3(BJ)": -63.2, "PBE0-D3(BJ)": -60.5, "r²SCAN-D4": -52.6}, {"member": "WOF4 + AlH3 → WH(O)F3 + AlH2F", "note": "Its own record has doubts.", "ωB97M-V": -56.8, "PW6B95-D3(BJ)": -54.9, "PBE0-D3(BJ)": -52.1, "r²SCAN-D4": -44.1}, {"member": "WOF4 + AlI3 → WOF3I + AlFI2", "ωB97M-V": 7.8, "PW6B95-D3(BJ)": 2.7, "PBE0-D3(BJ)": 7.8, "r²SCAN-D4": 4.7}, {"member": "WOF4 + BCl3 → WOClF3 + BCl2F", "ωB97M-V": -33.8, "PW6B95-D3(BJ)": -38.8, "PBE0-D3(BJ)": -35.4, "r²SCAN-D4": -34.4}, {"member": "WOF4 + BH3 → WH(O)F3 + BH2F", "note": "Its own record has doubts.", "ωB97M-V": -18.7, "PW6B95-D3(BJ)": -20.3, "PBE0-D3(BJ)": -18.4, "r²SCAN-D4": -5.2}, {"member": "WOF4 + CH3C(O)OH → WO(CH3C(O)O)F3 + HF", "note": "Its own record has doubts.", "ωB97M-V": 0.8, "PW6B95-D3(BJ)": 2.0, "PBE0-D3(BJ)": 5.2, "r²SCAN-D4": 6.9}, {"member": "WOF4 + CH3CH(CH3)OH → WO(CH3CH(CH3)O)F3 + HF", "note": "Its own record has doubts.", "ωB97M-V": -1.7, "PW6B95-D3(BJ)": -7.8, "PBE0-D3(BJ)": -6.3, "r²SCAN-D4": -1.3}, {"member": "WOF4 + CH3CH2OH → WO(CH3CH2O)F3 + HF", "note": "Its own record has doubts.", "ωB97M-V": 1.2, "PW6B95-D3(BJ)": -3.9, "PBE0-D3(BJ)": -3.2, "r²SCAN-D4": 0.8}, {"member": "WOF4 + CH3OH → WO(CH3O)F3 + HF", "ωB97M-V": 4.5, "PW6B95-D3(BJ)": -1.1, "PBE0-D3(BJ)": -0.7, "r²SCAN-D4": 4.1}, {"member": "WOF4 + CH3SH → WO(CH3S)F3 + HF", "ωB97M-V": 55.4, "PW6B95-D3(BJ)": 46.0, "PBE0-D3(BJ)": 43.0, "r²SCAN-D4": 53.7}, {"member": "WOF4 + Ga(CH3)3 → WO(CH3)F3 + Ga(CH3)2F", "note": "Its own record has doubts.", "ωB97M-V": 4.5, "PW6B95-D3(BJ)": 2.0, "PBE0-D3(BJ)": 5.2, "r²SCAN-D4": 11.1}, {"member": "WOF4 + GeH4 → WH(O)F3 + GeH3F", "ωB97M-V": 76.9, "PW6B95-D3(BJ)": 78.3, "PBE0-D3(BJ)": 81.1, "r²SCAN-D4": 92.7}, {"member": "WOF4 + H2O2 → WO(OOH)F3 + HF", "ωB97M-V": 12.9, "PW6B95-D3(BJ)": 11.3, "PBE0-D3(BJ)": 13.1, "r²SCAN-D4": 9.2}, {"member": "WOF4 + HBr → WOBrF3 + HF", "ωB97M-V": 32.0, "PW6B95-D3(BJ)": 23.6, "PBE0-D3(BJ)": 21.6, "r²SCAN-D4": 31.4}, {"member": "WOF4 + HCOOH → WO(HCOO)F3 + HF", "ωB97M-V": 14.7, "PW6B95-D3(BJ)": 16.6, "PBE0-D3(BJ)": 19.9, "r²SCAN-D4": 21.0}, {"member": "WOF4 + HCl → WOClF3 + HF", "ωB97M-V": 29.2, "PW6B95-D3(BJ)": 22.8, "PBE0-D3(BJ)": 20.8, "r²SCAN-D4": 28.9}, {"member": "WOF4 + HI → WOF3I + HF", "ωB97M-V": 44.6, "PW6B95-D3(BJ)": 33.0, "PBE0-D3(BJ)": 30.9, "r²SCAN-D4": 42.8}, {"member": "WOF4 + HN(CH3)2 → WO(N(CH3)2)F3 + HF", "ωB97M-V": 28.3, "PW6B95-D3(BJ)": 20.8, "PBE0-D3(BJ)": 18.8, "r²SCAN-D4": 30.0}, {"member": "WOF4 + In(CH3)3 → WO(CH3)F3 + In(CH3)2F", "ωB97M-V": 16.0, "PW6B95-D3(BJ)": 12.9, "PBE0-D3(BJ)": 15.6, "r²SCAN-D4": 18.9}, {"member": "WOF4 + N2H4 → WO(NH2NH)F3 + HF", "ωB97M-V": 15.8, "PW6B95-D3(BJ)": 10.7, "PBE0-D3(BJ)": 11.4, "r²SCAN-D4": 21.3}, {"member": "WOF4 + PH3 → WO(PH2)F3 + HF", "ωB97M-V": 104.7, "PW6B95-D3(BJ)": 99.5, "PBE0-D3(BJ)": 93.7, "r²SCAN-D4": 111.4}, {"member": "WOF4 + Si2Cl6 → WO(SiCl3)F3 + SiCl3F", "ωB97M-V": -17.3, "PW6B95-D3(BJ)": -12.4, "PBE0-D3(BJ)": -3.6, "r²SCAN-D4": -2.1}, {"member": "WOF4 + Si2H6 → WH(O)F3 + SiH3SiH2F", "ωB97M-V": 13.8, "PW6B95-D3(BJ)": 16.8, "PBE0-D3(BJ)": 20.2, "r²SCAN-D4": 29.8}, {"member": "WOF4 + Si2H6 → WO(SiH3)F3 + SiH3F", "note": "Its own record has doubts.", "ωB97M-V": -4.4, "PW6B95-D3(BJ)": -0.5, "PBE0-D3(BJ)": 8.5, "r²SCAN-D4": 17.0}, {"member": "WOF4 + SiCl(CH3)3 → WOClF3 + SiF(CH3)3", "ωB97M-V": -11.9, "PW6B95-D3(BJ)": -17.6, "PBE0-D3(BJ)": -12.6, "r²SCAN-D4": -14.2}, {"member": "WOF4 + SiCl4 → WOClF3 + SiCl3F", "note": "Its own record has doubts.", "ωB97M-V": -24.2, "PW6B95-D3(BJ)": -28.5, "PBE0-D3(BJ)": -24.5, "r²SCAN-D4": -27.2}, {"member": "WOF4 + SiH(CH3)3 → WH(O)F3 + SiF(CH3)3", "note": "Its own record has doubts.", "ωB97M-V": -24.9, "PW6B95-D3(BJ)": -20.7, "PBE0-D3(BJ)": -18.0, "r²SCAN-D4": -10.4}, {"member": "WOF4 + SiH2Cl2 → WH(O)F3 + SiHCl2F", "ωB97M-V": -14.2, "PW6B95-D3(BJ)": -9.9, "PBE0-D3(BJ)": -7.2, "r²SCAN-D4": -0.7}, {"member": "WOF4 + SiH2Cl2 → WO(SiHCl2)F3 + HF", "ωB97M-V": 129.0, "PW6B95-D3(BJ)": 124.4, "PBE0-D3(BJ)": 118.9, "r²SCAN-D4": 141.8}, {"member": "WOF4 + SiH2Cl2 → WOClF3 + SiH2ClF", "note": "Its own record has doubts.", "ωB97M-V": -16.8, "PW6B95-D3(BJ)": -21.6, "PBE0-D3(BJ)": -17.4, "r²SCAN-D4": -18.3}, {"member": "WOF4 + SiH2I2 → WOF3I + SiH2FI", "ωB97M-V": -13.3, "PW6B95-D3(BJ)": -19.1, "PBE0-D3(BJ)": -12.2, "r²SCAN-D4": -15.0}, {"member": "WOF4 + SiH3N(CH3)2 → WO(N(CH3)2)F3 + SiH3F", "note": "Its own record has doubts.", "ωB97M-V": -49.6, "PW6B95-D3(BJ)": -58.2, "PBE0-D3(BJ)": -53.9, "r²SCAN-D4": -51.2}, {"member": "WOF4 + SiH4 → WO(SiH3)F3 + HF", "ωB97M-V": 126.6, "PW6B95-D3(BJ)": 123.4, "PBE0-D3(BJ)": 116.9, "r²SCAN-D4": 141.3}, {"member": "WOF4 + SiHCl3 → WO(SiCl3)F3 + HF", "ωB97M-V": 131.2, "PW6B95-D3(BJ)": 126.0, "PBE0-D3(BJ)": 120.6, "r²SCAN-D4": 143.4}, {"member": "WOF4 + TiCl4 → WOClF3 + TiCl3F", "ωB97M-V": 0.1, "PW6B95-D3(BJ)": 1.4, "PBE0-D3(BJ)": 0.2, "r²SCAN-D4": 1.1}, {"member": "WOF4 + Zn(C2H5)2 → WO(C2H5)F3 + Zn(C2H5)F", "note": "Its own record has doubts.", "ωB97M-V": 8.6, "PW6B95-D3(BJ)": 6.6, "PBE0-D3(BJ)": 8.6, "r²SCAN-D4": 15.6}], "agreement": {"margin": 4.0, "all methods": {"on_each_member's_sign": {"agree": 30, "disagree": 2, "too_close_to_tell": 11}, "on_each_pair's_order": {"agree": 774, "disagree": 18, "too_close_to_tell": 111}}, "PW6B95-D3(BJ) against ωB97M-V": {"on_each_member's_sign": {"agree": 32, "disagree": 0, "too_close_to_tell": 11}, "on_each_pair's_order": {"agree": 809, "disagree": 2, "too_close_to_tell": 92}, "mean_difference": -3.33, "mean_absolute_difference_as_percent_of_the_mean_size": 13.8, "mean_absolute_difference_in_changes_between_members_as_percent_of_their_mean_size": 9.2}, "PBE0-D3(BJ) against ωB97M-V": {"on_each_member's_sign": {"agree": 33, "disagree": 1, "too_close_to_tell": 9}, "on_each_pair's_order": {"agree": 796, "disagree": 7, "too_close_to_tell": 100}, "mean_difference": -1.65, "mean_absolute_difference_as_percent_of_the_mean_size": 15.4, "mean_absolute_difference_in_changes_between_members_as_percent_of_their_mean_size": 14.1}, "r²SCAN-D4 against ωB97M-V": {"on_each_member's_sign": {"agree": 33, "disagree": 1, "too_close_to_tell": 9}, "on_each_pair's_order": {"agree": 791, "disagree": 17, "too_close_to_tell": 95}, "mean_difference": 5.02, "mean_absolute_difference_as_percent_of_the_mean_size": 18.4, "mean_absolute_difference_in_changes_between_members_as_percent_of_their_mean_size": 14.7}}}, {"quantity": "the enthalpy of the fastest path's highest saddle over the free reactants at 298 K, in kJ/mol", "methods_and_checks": ["Single points in def2-TZVPD in PySCF, on ωB97X-D3(BJ) structures (or in a few cases ωB97X-V's) that the learned potential OrbMol-v2 proposed, with harmonic thermal terms. Each is one reaction of free molecules in the gas, which was listed by rule, and the pair may react faster in another way. Against measurements on small molecules, ωB97M-V missed three of our five marks. Its reaction enthalpies are off by 7 kJ/mol on average (8%) in 27 cases with no transition metal, which passed, and by 20 (24%) in 14 with one, which missed. Its 16 rates of abstraction are off threefold on average, which passed. Its 12 other rates are off twentyfold, and their changes between like cases by 106%, which missed. The worst are its only two of transition metals: Ti(NMe2)4 with NH3 is ten million times too slow, for no known reason, and Fe(CO)4 with H2, which changes spin, 20,000 times too fast. Its 20 activation energies are off by 7 kJ/mol (42%), which missed. In that order CCSD(T), which lacks that Ti case, is off by 6%, 16%, elevenfold, eightfold and 21%. Four more cases have no calculated rate. Nearly all the rates are of silanes and germanes, and none is of Mo, W, Ru, Rh or Ir, nor of an exchange between centres, a silylation, an addition to an oxo or a transfer of O."], "members": [{"member": "WOF4 + (CH3)2NNH2 → WO(CH3N(CH3)NH)F3 + HF", "note": "Its own record has doubts.", "ωB97M-V": -16.8, "PW6B95-D3(BJ)": -19.4, "PBE0-D3(BJ)": -20.3, "r²SCAN-D4": -25.1}, {"member": "WOF4 + (CH3)3CNH2 → WO((CH3)3CNH)F3 + HF", "ωB97M-V": 21.4, "PW6B95-D3(BJ)": 18.6, "PBE0-D3(BJ)": 20.2, "r²SCAN-D4": 24.7}, {"member": "WOF4 + Al(C2H5)3 → WO(C2H5)F3 + Al(C2H5)2F", "note": "Its own record has doubts.", "ωB97M-V": -37.4, "PW6B95-D3(BJ)": -40.5, "PBE0-D3(BJ)": -32.5, "r²SCAN-D4": -38.7}, {"member": "WOF4 + Al(CH3)3 → WO(CH3)F3 + Al(CH3)2F", "note": "Its own record has doubts.", "ωB97M-V": -43.5, "PW6B95-D3(BJ)": -48.6, "PBE0-D3(BJ)": -38.0, "r²SCAN-D4": -41.3}, {"member": "WOF4 + AlH3 → WH(O)F3 + AlH2F", "note": "Its own record has doubts.", "ωB97M-V": -109.9, "PW6B95-D3(BJ)": -108.9, "PBE0-D3(BJ)": -100.2, "r²SCAN-D4": -99.6}, {"member": "WOF4 + BCl3 → WOClF3 + BCl2F", "ωB97M-V": 14.9, "PW6B95-D3(BJ)": 15.1, "PBE0-D3(BJ)": 20.5, "r²SCAN-D4": 15.2}, {"member": "WOF4 + CH3CH(CH3)OH → WO(CH3CH(CH3)O)F3 + HF", "note": "Its own record has doubts.", "ωB97M-V": -10.7, "PW6B95-D3(BJ)": -6.9, "PBE0-D3(BJ)": -11.0, "r²SCAN-D4": -16.5}, {"member": "WOF4 + CH3CH2OH → WO(CH3CH2O)F3 + HF", "note": "Its own record has doubts.", "ωB97M-V": -7.5, "PW6B95-D3(BJ)": -3.5, "PBE0-D3(BJ)": -7.6, "r²SCAN-D4": -14.1}, {"member": "WOF4 + CH3OH → WO(CH3O)F3 + HF", "ωB97M-V": -4.4, "PW6B95-D3(BJ)": 0.0, "PBE0-D3(BJ)": -3.9, "r²SCAN-D4": -11.0}, {"member": "WOF4 + CH3SH → WO(CH3S)F3 + HF", "ωB97M-V": 39.6, "PW6B95-D3(BJ)": 37.6, "PBE0-D3(BJ)": 29.4, "r²SCAN-D4": 27.0}, {"member": "WOF4 + Ga(CH3)3 → WO(CH3)F3 + Ga(CH3)2F", "note": "Its own record has doubts.", "ωB97M-V": 10.6, "PW6B95-D3(BJ)": 6.9, "PBE0-D3(BJ)": 16.4, "r²SCAN-D4": 13.2}, {"member": "WOF4 + GeH4 → WH(O)F3 + GeH3F", "ωB97M-V": 103.0, "PW6B95-D3(BJ)": 100.9, "PBE0-D3(BJ)": 105.0, "r²SCAN-D4": 106.7}, {"member": "WOF4 + H2O2 → WO(OOH)F3 + HF", "ωB97M-V": 26.0, "PW6B95-D3(BJ)": 31.4, "PBE0-D3(BJ)": 26.9, "r²SCAN-D4": 15.8}, {"member": "WOF4 + HBr → WOBrF3 + HF", "ωB97M-V": 45.8, "PW6B95-D3(BJ)": 46.6, "PBE0-D3(BJ)": 39.9, "r²SCAN-D4": 35.4}, {"member": "WOF4 + HCl → WOClF3 + HF", "ωB97M-V": 46.1, "PW6B95-D3(BJ)": 47.6, "PBE0-D3(BJ)": 41.5, "r²SCAN-D4": 35.9}, {"member": "WOF4 + HI → WOF3I + HF", "ωB97M-V": 59.1, "PW6B95-D3(BJ)": 57.6, "PBE0-D3(BJ)": 50.5, "r²SCAN-D4": 47.3}, {"member": "WOF4 + HN(CH3)2 → WO(N(CH3)2)F3 + HF", "ωB97M-V": 21.7, "PW6B95-D3(BJ)": 21.6, "PBE0-D3(BJ)": 20.4, "r²SCAN-D4": 20.8}, {"member": "WOF4 + In(CH3)3 → WO(CH3)F3 + In(CH3)2F", "ωB97M-V": 9.4, "PW6B95-D3(BJ)": 4.3, "PBE0-D3(BJ)": 14.5, "r²SCAN-D4": 10.1}, {"member": "WOF4 + N2H4 → WO(NH2NH)F3 + HF", "ωB97M-V": 3.6, "PW6B95-D3(BJ)": 1.2, "PBE0-D3(BJ)": -2.8, "r²SCAN-D4": -7.6}, {"member": "WOF4 + PH3 → WO(PH2)F3 + HF", "ωB97M-V": 114.9, "PW6B95-D3(BJ)": 111.9, "PBE0-D3(BJ)": 100.4, "r²SCAN-D4": 103.2}, {"member": "WOF4 + Si2Cl6 → WO(SiCl3)F3 + SiCl3F", "ωB97M-V": 158.0, "PW6B95-D3(BJ)": 144.1, "PBE0-D3(BJ)": 161.6, "r²SCAN-D4": 156.6}, {"member": "WOF4 + Si2H6 → WH(O)F3 + SiH3SiH2F", "ωB97M-V": 76.3, "PW6B95-D3(BJ)": 73.2, "PBE0-D3(BJ)": 78.5, "r²SCAN-D4": 80.1}, {"member": "WOF4 + SiCl(CH3)3 → WOClF3 + SiF(CH3)3", "ωB97M-V": 51.8, "PW6B95-D3(BJ)": 51.6, "PBE0-D3(BJ)": 60.2, "r²SCAN-D4": 57.1}, {"member": "WOF4 + SiCl4 → WOClF3 + SiCl3F", "note": "Its own record has doubts.", "ωB97M-V": 67.4, "PW6B95-D3(BJ)": 65.9, "PBE0-D3(BJ)": 73.0, "r²SCAN-D4": 70.9}, {"member": "WOF4 + SiH(CH3)3 → WH(O)F3 + SiF(CH3)3", "note": "Its own record has doubts.", "ωB97M-V": 51.4, "PW6B95-D3(BJ)": 49.5, "PBE0-D3(BJ)": 54.7, "r²SCAN-D4": 55.5}, {"member": "WOF4 + SiH2Cl2 → WH(O)F3 + SiHCl2F", "ωB97M-V": 71.5, "PW6B95-D3(BJ)": 66.6, "PBE0-D3(BJ)": 71.0, "r²SCAN-D4": 70.2}, {"member": "WOF4 + SiH2Cl2 → WO(SiHCl2)F3 + HF", "ωB97M-V": 206.5, "PW6B95-D3(BJ)": 199.0, "PBE0-D3(BJ)": 186.5, "r²SCAN-D4": 187.9}, {"member": "WOF4 + SiH2Cl2 → WOClF3 + SiH2ClF", "note": "Its own record has doubts.", "ωB97M-V": 45.5, "PW6B95-D3(BJ)": 44.1, "PBE0-D3(BJ)": 50.9, "r²SCAN-D4": 48.7}, {"member": "WOF4 + SiH2I2 → WOF3I + SiH2FI", "ωB97M-V": 49.3, "PW6B95-D3(BJ)": 41.9, "PBE0-D3(BJ)": 51.0, "r²SCAN-D4": 51.8}, {"member": "WOF4 + SiH3N(CH3)2 → WO(N(CH3)2)F3 + SiH3F", "note": "Its own record has doubts.", "ωB97M-V": -30.9, "PW6B95-D3(BJ)": -28.0, "PBE0-D3(BJ)": -20.2, "r²SCAN-D4": -23.7}, {"member": "WOF4 + SiH4 → WO(SiH3)F3 + HF", "ωB97M-V": 192.8, "PW6B95-D3(BJ)": 186.8, "PBE0-D3(BJ)": 173.9, "r²SCAN-D4": 175.9}, {"member": "WOF4 + SiHCl3 → WO(SiCl3)F3 + HF", "ωB97M-V": 209.4, "PW6B95-D3(BJ)": 201.6, "PBE0-D3(BJ)": 190.2, "r²SCAN-D4": 191.1}, {"member": "WOF4 + Zn(C2H5)2 → WO(C2H5)F3 + Zn(C2H5)F", "note": "Its own record has doubts.", "ωB97M-V": 2.3, "PW6B95-D3(BJ)": -2.6, "PBE0-D3(BJ)": 11.3, "r²SCAN-D4": 3.0}], "agreement": {"margin": 4.0, "all methods": {"on_each_member's_sign": {"agree": 29, "disagree": 0, "too_close_to_tell": 4}, "on_each_pair's_order": {"agree": 485, "disagree": 8, "too_close_to_tell": 35}}, "PW6B95-D3(BJ) against ωB97M-V": {"on_each_member's_sign": {"agree": 29, "disagree": 0, "too_close_to_tell": 4}, "on_each_pair's_order": {"agree": 504, "disagree": 0, "too_close_to_tell": 24}, "mean_difference": -2.12, "mean_absolute_difference_as_percent_of_the_mean_size": 6.0, "mean_absolute_difference_in_changes_between_members_as_percent_of_their_mean_size": 5.8}, "PBE0-D3(BJ) against ωB97M-V": {"on_each_member's_sign": {"agree": 30, "disagree": 0, "too_close_to_tell": 3}, "on_each_pair's_order": {"agree": 498, "disagree": 3, "too_close_to_tell": 27}, "mean_difference": -0.767, "mean_absolute_difference_as_percent_of_the_mean_size": 10.5, "mean_absolute_difference_in_changes_between_members_as_percent_of_their_mean_size": 11.8}, "r²SCAN-D4 against ωB97M-V": {"on_each_member's_sign": {"agree": 31, "disagree": 0, "too_close_to_tell": 2}, "on_each_pair's_order": {"agree": 498, "disagree": 5, "too_close_to_tell": 25}, "mean_difference": -3.35, "mean_absolute_difference_as_percent_of_the_mean_size": 11.1, "mean_absolute_difference_in_changes_between_members_as_percent_of_their_mean_size": 11.5}}}]}